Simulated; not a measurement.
{"series": "Al clusters on monolayer h-BN", "what_changes": "the number of atoms", "about": "These values are gathered from the members' own records, and the series may have further members that aren't given here. A pair of members is compared in the methods that have both. The methods disagree on it if two put it in opposite orders, each by more than any stated margin, and it's otherwise too close to tell if one is within that margin. Signs are counted likewise. A percentage is null where the mean size is within the margin. Agreement between methods doesn't show that they're right.", "quantities": [{"quantity": "heaped less flat, for the whole cluster (positive if flat is lower), in eV", "methods_and_checks": ["Slab DFT in our DFT code, on the lowest flat and heaped clusters that a search with learned potentials and DFT found. Each semilocal method relaxed those, and any hybrid's or VASP's values are single points. A positive binding is a gain. One that breaks or much stretches a bond of the slab counts as reacted, and is used only where no other was found, or where most clusters react. A cluster is heaped if an atom sits on top of others, or stands over 1.2 Å above one and clearly further from the slab, so an upright one counts. Any other is called flat, and can be tilted, puckered or even three-dimensional. Either may be a saddle. This method missed our own marks against measurements. In r²SCAN+rVV10, dimers' binding on metals had a median error of 47% (0.09 eV; always guessing the measured median gives 34%), too strong in 6 of 14, with the right sign in 10 of 11 changes over 0.1 eV. Lone atoms' binding, nearly all on metals, had a median error of 26% (0.53 eV; always guessing the measured median gives 15%), too strong in 21 of 26, with the right sign in 48 of 62 changes over 0.1 eV. Whether the flat cluster of six is the lower gave the observed wetting in 50 of 59 pairs, and wrongly said 'wets' in 9 and 'does not wet' in 0, while guessing that metals alone are wetted gets 50. No nitride, silica or passivated face was among these. The search can miss a form's lowest cluster, and the slab, its mesh or a sheet's cell can be too small. A search of twice the effort from another seed, on 25 random pairs whose surface mostly stays intact, ended over 0.1 eV lower for 8 of 129 structures and as much higher for 1 (by at most 1.2 eV, or 11% of that one's binding against free atoms). It found 6 forms that the first hadn't, and missed 3. With a denser mesh (and a metal one layer thicker) or a wider sheet, the binding per atom of 12 clusters of four against free atoms moved by at most 0.09 eV (2%). Heaped less flat moved by at most 0.11 eV (10% of its mean size), but for one case whose new search missed the lowest heap, by 2.0 eV."], "members": [{"member": "2 atoms", "r²SCAN+rVV10": 0.22, "PBEsol": 0.26, "rev-vdW-DF2": 0.29, "HSE06+D3(BJ)": 0.41}, {"member": "3 atoms", "r²SCAN+rVV10": -0.05, "PBEsol": -0.13, "rev-vdW-DF2": -0.05}, {"member": "4 atoms", "r²SCAN+rVV10": -0.04, "PBEsol": -0.25, "rev-vdW-DF2": -0.01, "HSE06+D3(BJ)": -0.06}, {"member": "5 atoms", "r²SCAN+rVV10": 0.08, "PBEsol": -0.03, "rev-vdW-DF2": 0.02}, {"member": "6 atoms", "r²SCAN+rVV10": -0.77, "PBEsol": -0.92, "rev-vdW-DF2": -0.57, "HSE06+D3(BJ)": -0.55}], "agreement": {"margin": 0.05, "all methods": {"on_each_member's_sign": {"agree": 2, "disagree": 0, "too_close_to_tell": 3}, "on_each_pair's_order": {"agree": 8, "disagree": 0, "too_close_to_tell": 2}}, "PBEsol against r²SCAN+rVV10": {"on_each_member's_sign": {"agree": 2, "disagree": 0, "too_close_to_tell": 3}, "on_each_pair's_order": {"agree": 9, "disagree": 0, "too_close_to_tell": 1}, "mean_difference": -0.102, "mean_absolute_difference_as_percent_of_the_mean_size": 50.9, "mean_absolute_difference_in_changes_between_members_as_percent_of_their_mean_size": 27.0}, "rev-vdW-DF2 against r²SCAN+rVV10": {"on_each_member's_sign": {"agree": 2, "disagree": 0, "too_close_to_tell": 3}, "on_each_pair's_order": {"agree": 8, "disagree": 0, "too_close_to_tell": 2}, "mean_difference": 0.048, "mean_absolute_difference_as_percent_of_the_mean_size": 31.0, "mean_absolute_difference_in_changes_between_members_as_percent_of_their_mean_size": 28.0}, "HSE06+D3(BJ) against r²SCAN+rVV10": {"on_each_member's_sign": {"agree": 2, "disagree": 0, "too_close_to_tell": 1}, "on_each_pair's_order": {"agree": 3, "disagree": 0}, "mean_difference": 0.13, "mean_absolute_difference_as_percent_of_the_mean_size": 41.7, "mean_absolute_difference_in_changes_between_members_as_percent_of_their_mean_size": 24.2}}}, {"quantity": "binding of the last atom, against a lone adatom, in eV", "methods_and_checks": ["Slab DFT in our DFT code, on the lowest flat and heaped clusters that a search with learned potentials and DFT found. Each semilocal method relaxed those, and any hybrid's or VASP's values are single points. A positive binding is a gain. One that breaks or much stretches a bond of the slab counts as reacted, and is used only where no other was found, or where most clusters react. A cluster is heaped if an atom sits on top of others, or stands over 1.2 Å above one and clearly further from the slab, so an upright one counts. Any other is called flat, and can be tilted, puckered or even three-dimensional. Either may be a saddle. This method missed our own marks against measurements. In r²SCAN+rVV10, dimers' binding on metals had a median error of 47% (0.09 eV; always guessing the measured median gives 34%), too strong in 6 of 14, with the right sign in 10 of 11 changes over 0.1 eV. Lone atoms' binding, nearly all on metals, had a median error of 26% (0.53 eV; always guessing the measured median gives 15%), too strong in 21 of 26, with the right sign in 48 of 62 changes over 0.1 eV. Whether the flat cluster of six is the lower gave the observed wetting in 50 of 59 pairs, and wrongly said 'wets' in 9 and 'does not wet' in 0, while guessing that metals alone are wetted gets 50. No nitride, silica or passivated face was among these. The search can miss a form's lowest cluster, and the slab, its mesh or a sheet's cell can be too small. A search of twice the effort from another seed, on 25 random pairs whose surface mostly stays intact, ended over 0.1 eV lower for 8 of 129 structures and as much higher for 1 (by at most 1.2 eV, or 11% of that one's binding against free atoms). It found 6 forms that the first hadn't, and missed 3. With a denser mesh (and a metal one layer thicker) or a wider sheet, the binding per atom of 12 clusters of four against free atoms moved by at most 0.09 eV (2%). Heaped less flat moved by at most 0.11 eV (10% of its mean size), but for one case whose new search missed the lowest heap, by 2.0 eV."], "members": [{"member": "2 atoms", "r²SCAN+rVV10": 1.56, "PBEsol": 1.54, "rev-vdW-DF2": 1.42, "HSE06+D3(BJ)": 1.51}, {"member": "3 atoms", "r²SCAN+rVV10": 2.12, "PBEsol": 2.11, "rev-vdW-DF2": 1.81}, {"member": "4 atoms", "r²SCAN+rVV10": 2.17, "PBEsol": 2.28, "rev-vdW-DF2": 1.92}, {"member": "5 atoms", "r²SCAN+rVV10": 2.58, "PBEsol": 2.39, "rev-vdW-DF2": 2.35}, {"member": "6 atoms", "r²SCAN+rVV10": 2.82, "PBEsol": 3.06, "rev-vdW-DF2": 2.55}], "agreement": {"margin": 0.05, "all methods": {"on_each_member's_sign": {"agree": 5, "disagree": 0}, "on_each_pair's_order": {"agree": 9, "disagree": 0, "too_close_to_tell": 1}}, "PBEsol against r²SCAN+rVV10": {"on_each_member's_sign": {"agree": 5, "disagree": 0}, "on_each_pair's_order": {"agree": 9, "disagree": 0, "too_close_to_tell": 1}, "mean_difference": 0.026, "mean_absolute_difference_as_percent_of_the_mean_size": 5.1, "mean_absolute_difference_in_changes_between_members_as_percent_of_their_mean_size": 33.2}, "rev-vdW-DF2 against r²SCAN+rVV10": {"on_each_member's_sign": {"agree": 5, "disagree": 0}, "on_each_pair's_order": {"agree": 9, "disagree": 0, "too_close_to_tell": 1}, "mean_difference": -0.24, "mean_absolute_difference_as_percent_of_the_mean_size": 10.7, "mean_absolute_difference_in_changes_between_members_as_percent_of_their_mean_size": 12.8}}}, {"quantity": "energy per atom over the bulk metal, in eV", "methods_and_checks": ["Slab DFT in our DFT code, on the lowest flat and heaped clusters that a search with learned potentials and DFT found. Each semilocal method relaxed those, and any hybrid's or VASP's values are single points. A positive binding is a gain. One that breaks or much stretches a bond of the slab counts as reacted, and is used only where no other was found, or where most clusters react. A cluster is heaped if an atom sits on top of others, or stands over 1.2 Å above one and clearly further from the slab, so an upright one counts. Any other is called flat, and can be tilted, puckered or even three-dimensional. Either may be a saddle. This method missed our own marks against measurements. In r²SCAN+rVV10, dimers' binding on metals had a median error of 47% (0.09 eV; always guessing the measured median gives 34%), too strong in 6 of 14, with the right sign in 10 of 11 changes over 0.1 eV. Lone atoms' binding, nearly all on metals, had a median error of 26% (0.53 eV; always guessing the measured median gives 15%), too strong in 21 of 26, with the right sign in 48 of 62 changes over 0.1 eV. Whether the flat cluster of six is the lower gave the observed wetting in 50 of 59 pairs, and wrongly said 'wets' in 9 and 'does not wet' in 0, while guessing that metals alone are wetted gets 50. No nitride, silica or passivated face was among these. The search can miss a form's lowest cluster, and the slab, its mesh or a sheet's cell can be too small. A search of twice the effort from another seed, on 25 random pairs whose surface mostly stays intact, ended over 0.1 eV lower for 8 of 129 structures and as much higher for 1 (by at most 1.2 eV, or 11% of that one's binding against free atoms). It found 6 forms that the first hadn't, and missed 3. With a denser mesh (and a metal one layer thicker) or a wider sheet, the binding per atom of 12 clusters of four against free atoms moved by at most 0.09 eV (2%). Heaped less flat moved by at most 0.11 eV (10% of its mean size), but for one case whose new search missed the lowest heap, by 2.0 eV."], "members": [{"member": "2 atoms", "r²SCAN+rVV10": 2.66, "PBEsol": 2.68, "rev-vdW-DF2": 2.31}, {"member": "3 atoms", "r²SCAN+rVV10": 2.22, "PBEsol": 2.24, "rev-vdW-DF2": 1.95}, {"member": "4 atoms", "r²SCAN+rVV10": 1.98, "PBEsol": 1.97, "rev-vdW-DF2": 1.73}, {"member": "5 atoms", "r²SCAN+rVV10": 1.76, "PBEsol": 1.79, "rev-vdW-DF2": 1.52}, {"member": "6 atoms", "r²SCAN+rVV10": 1.57, "PBEsol": 1.56, "rev-vdW-DF2": 1.35}], "agreement": {"margin": 0.04, "all methods": {"on_each_member's_sign": {"agree": 5, "disagree": 0}, "on_each_pair's_order": {"agree": 10, "disagree": 0}}, "PBEsol against r²SCAN+rVV10": {"on_each_member's_sign": {"agree": 5, "disagree": 0}, "on_each_pair's_order": {"agree": 10, "disagree": 0}, "mean_difference": 0.01, "mean_absolute_difference_as_percent_of_the_mean_size": 0.9, "mean_absolute_difference_in_changes_between_members_as_percent_of_their_mean_size": 4.2}, "rev-vdW-DF2 against r²SCAN+rVV10": {"on_each_member's_sign": {"agree": 5, "disagree": 0}, "on_each_pair's_order": {"agree": 10, "disagree": 0}, "mean_difference": -0.266, "mean_absolute_difference_as_percent_of_the_mean_size": 13.1, "mean_absolute_difference_in_changes_between_members_as_percent_of_their_mean_size": 11.0}}}]}